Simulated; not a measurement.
{"series": "Thermal ALD from CoCl2 and Si2Cl6 and then H2", "what_changes": "the film or its face", "about": "These values are gathered from the members' own records, and the series may have further members that aren't given here. A pair of members is compared in the methods that have both. The methods disagree on it if two put it in opposite orders, each by more than any stated margin, and it's otherwise too close to tell if one is within that margin. Signs are counted likewise. A percentage is null where the mean size is within the margin. Agreement between methods doesn't show that they're right.", "quantities": [{"quantity": "the lowest temperature at which the precursor by itself goes on depositing its metal, or a carbide, nitride, oxide or phosphide of it, in K", "methods_and_checks": ["Our own mean-field simulations of thermal ALD on one face of the film, every 25 °C from 50 to 650 °C, with rate constants from plane-wave DFT: rev-vdW-DF2's structures and vibrations, and each functional's single points. Doses are 10 Pa of the precursor for 2 s and 100 Pa of each co-reactant for 10 s. optB88-vdW is close kin to rev-vdW-DF2, and RPBE has no dispersion, which can give a molecule a false barrier to landing. The model has only the film's own surface and buries free carbon only where a quantity says so, so it can miss the decomposition that ends a real window. It assumes that by-products never return, so that an uphill cycle can run, that a dose of Si or B limits itself, and that just one layer of a compound film can react in a cycle, and mixes freely. It also assumes that H and a co-reactant's own species don't crowd the precursor's, though in DFT's layers they do. Many windows rest on that, so a note gives rev-vdW-DF2's value with shared crowding where it differs. Each cycle has its own list of steps, whose choice can change a carbon-bearing precursor's growth hundreds of times, and decide whether there is any. A full layer can jam, since a step's products need their whole size in it, which can give a false lack of growth. Growth can be very sensitive to those sizes: making one residue 7% smaller cut one cycle's a hundredfold, and giving fragments that differ only in H their own sizes, in place of one, moved some onsets by over 200 K, in several functionals alike. Growth counts as the film's where it's near its composition, the precursor doesn't go on depositing with its residues, and no one foreign solid stays favoured, with over one atom a nm² of its foreign elements on the face, through all the doses (in unlimited growth, the precursor's) of the last cycle, or of most of the last ones where they swing. One usually is after some dose, so a real film may be impure. Growth doesn't count as self-limited where a longer dose of the precursor, or of a co-reactant with Al or Zn, was found to raise the deposit steeply, to several layers. All four functionals put every checked deposition from a halide, a carbonyl or RuO4 too far uphill, by about half of its enthalpy's mean size, so a lack of growth, or etching, may be false even where they agree. This model missed our pass mark against published processes (70% of each outcome right, and temperatures within 50 K, better than guessing their median and 75% in order). So did an earlier version, whose cases guided its changes. It ran at its own doses, on flat faces, and is fitted to no case, but wasn't built blind to any. Growth counted, self-limited or not, at any temperature that the paper tried, unless one foreign solid stayed favoured. The figures are rev-vdW-DF2's. Its new cases are too few for a pass. Of 6 processes that grew the metal, it grew it in 3, but all of those are just old cases with one more dose. In 6 that grew an oxide or a nitride, it grew no metal, but nothing else either. For 7 precursors, its temperatures of decomposition were a mean 219 K from the published ones (42% of the absolute temperature; +162 K with its sign), or 120 K (23%; +40 K) if their carbon can become graphite, against 85 K for guessing their median. Many of the published ones are only upper bounds, and one is disputed. On the old cases, which are no test of the changes, it grew the metal in 19 of the 24 that did (RPBE in 4, and rev-vdW-DF2 in 2 if every adsorbate crowds every other), and wrongly in 3 of the 11 that didn't. It was off by 78 K (16%; +58 K) in 18 lowest reported temperatures of growth, against 47 K for guessing, and by 267 K (50%; +255 K) in 8 of decomposition, or 126 K (24%; +37 K) with graphite, against 86 K. Temperatures outside 50 to 650 °C count as those ends, and without graphite 9 of the 15 precursors didn't decompose below 650 °C. Most of the processes that grew the metal burn the ligands of Ru, Rh or Ir, and none confirms the model's growth from a chloride, or of a silicide or an aluminide. The model also missed our pass mark on published processes for Co, Cu, Ni, Pt, W and four nitrides, with no silicide or aluminide among them. They were listed beforehand, but the model was then changed after runs on closely related cycles, and a few weren't calculated. In rev-vdW-DF2 it grew the metal in 13 of 15 that did (7 if every adsorbate crowds every other, and 4 in RPBE), though two of those were only a Cu precursor's own decomposition. The count stayed at 13 until more of nitrogen's steps were added, which made it 14, but that came after these results had been seen, so the gain is no test. It grew the metal in just 2 of 12 more that had been set aside as poorer tests. It grew a conducting nitride in 2 of 10 that did, and only from 450 °C. Of 28 that gave an oxide, another nitride or nothing, it wrongly grew the conductor in 11 (4 with that crowding), and nothing in 14. With O₂ or O₃ as the only co-reactant, all 12 processes of Co, Cu, Ni and W really gave oxides, but it gave the metal in 7. It was off by a mean 122 K (23% of the absolute temperature; +89 K with its sign) in 11 lowest reported temperatures of growth, most of all on the nitrides, against 79 K for guessing their median. In 11 temperatures of decomposition, many only bounds and none on Cu or Ni, it was off by 264 K (51%; +264 K), or 135 K (26%; +84 K) with graphite, against 66 K. Those figures count as 650 °C the 2 that didn't grow below that, and the 7 that didn't decompose (1 with graphite)."], "members": [{"member": "CoSi(100)", "note": "None up to 923 K in r²SCAN+rVV10 and RPBE. For this halide the functionals may err downhill. rev-vdW-DF2's enthalpy of 1/2 [CoCl2]2(g) → Co(s) + Cl2(g) at 25 °C is 0.99 eV, 40% under ωB97M-V's 1.66 (which uses the metal's measured sublimation), and optB88-vdW's is near it. So their growth, above all by the precursor alone, may be false or begin too cold. Any metal from the precursor by itself grows at this compound face's rates, though it would soon cover the face, so such growth may be false. The model doesn't let it, so any growth there may be false.", "rev-vdW-DF2": 623.0, "optB88-vdW": 648.0}, {"member": "CoSi₂(110)", "note": "None up to 923 K in r²SCAN+rVV10 and RPBE. For this halide the functionals may err downhill. rev-vdW-DF2's enthalpy of 1/2 [CoCl2]2(g) → Co(s) + Cl2(g) at 25 °C is 0.99 eV, 40% under ωB97M-V's 1.66 (which uses the metal's measured sublimation), and optB88-vdW's is near it. So their growth, above all by the precursor alone, may be false or begin too cold. Any metal from the precursor by itself grows at this compound face's rates, though it would soon cover the face, so such growth may be false. The model doesn't let it, so any growth there may be false.", "rev-vdW-DF2": 523.0, "optB88-vdW": 598.0}, {"member": "CoSi₂(111)", "note": "None up to 923 K in r²SCAN+rVV10 and RPBE. For this halide the functionals may err downhill. rev-vdW-DF2's enthalpy of 1/2 [CoCl2]2(g) → Co(s) + Cl2(g) at 25 °C is 0.99 eV, 40% under ωB97M-V's 1.66 (which uses the metal's measured sublimation), and optB88-vdW's is near it. So their growth, above all by the precursor alone, may be false or begin too cold. Any metal from the precursor by itself grows at this compound face's rates, though it would soon cover the face, so such growth may be false. The model doesn't let it, so any growth there may be false. Near or below the simulated amounts of Cl*, DFT's layers rebuild the face or react, so their saturation is unsure, and a real face may go on reacting.", "rev-vdW-DF2": 523.0, "optB88-vdW": 598.0}], "agreement": {"margin": 25.0, "optB88-vdW against rev-vdW-DF2": {"on_each_member's_sign": {"agree": 3, "disagree": 0}, "on_each_pair's_order": {"agree": 2, "disagree": 0, "too_close_to_tell": 1}, "mean_difference": 58.3, "mean_absolute_difference_as_percent_of_the_mean_size": 10.5, "mean_absolute_difference_in_changes_between_members_as_percent_of_their_mean_size": 50.0}}}, {"quantity": "the width of the film's window of self-limited growth up to 400 °C, in K (25 for each temperature in it)", "methods_and_checks": ["Our own mean-field simulations of thermal ALD on one face of the film, every 25 °C from 50 to 650 °C, with rate constants from plane-wave DFT: rev-vdW-DF2's structures and vibrations, and each functional's single points. Doses are 10 Pa of the precursor for 2 s and 100 Pa of each co-reactant for 10 s. optB88-vdW is close kin to rev-vdW-DF2, and RPBE has no dispersion, which can give a molecule a false barrier to landing. The model has only the film's own surface and buries free carbon only where a quantity says so, so it can miss the decomposition that ends a real window. It assumes that by-products never return, so that an uphill cycle can run, that a dose of Si or B limits itself, and that just one layer of a compound film can react in a cycle, and mixes freely. It also assumes that H and a co-reactant's own species don't crowd the precursor's, though in DFT's layers they do. Many windows rest on that, so a note gives rev-vdW-DF2's value with shared crowding where it differs. Each cycle has its own list of steps, whose choice can change a carbon-bearing precursor's growth hundreds of times, and decide whether there is any. A full layer can jam, since a step's products need their whole size in it, which can give a false lack of growth. Growth can be very sensitive to those sizes: making one residue 7% smaller cut one cycle's a hundredfold, and giving fragments that differ only in H their own sizes, in place of one, moved some onsets by over 200 K, in several functionals alike. Growth counts as the film's where it's near its composition, the precursor doesn't go on depositing with its residues, and no one foreign solid stays favoured, with over one atom a nm² of its foreign elements on the face, through all the doses (in unlimited growth, the precursor's) of the last cycle, or of most of the last ones where they swing. One usually is after some dose, so a real film may be impure. Growth doesn't count as self-limited where a longer dose of the precursor, or of a co-reactant with Al or Zn, was found to raise the deposit steeply, to several layers. All four functionals put every checked deposition from a halide, a carbonyl or RuO4 too far uphill, by about half of its enthalpy's mean size, so a lack of growth, or etching, may be false even where they agree. This model missed our pass mark against published processes (70% of each outcome right, and temperatures within 50 K, better than guessing their median and 75% in order). So did an earlier version, whose cases guided its changes. It ran at its own doses, on flat faces, and is fitted to no case, but wasn't built blind to any. Growth counted, self-limited or not, at any temperature that the paper tried, unless one foreign solid stayed favoured. The figures are rev-vdW-DF2's. Its new cases are too few for a pass. Of 6 processes that grew the metal, it grew it in 3, but all of those are just old cases with one more dose. In 6 that grew an oxide or a nitride, it grew no metal, but nothing else either. For 7 precursors, its temperatures of decomposition were a mean 219 K from the published ones (42% of the absolute temperature; +162 K with its sign), or 120 K (23%; +40 K) if their carbon can become graphite, against 85 K for guessing their median. Many of the published ones are only upper bounds, and one is disputed. On the old cases, which are no test of the changes, it grew the metal in 19 of the 24 that did (RPBE in 4, and rev-vdW-DF2 in 2 if every adsorbate crowds every other), and wrongly in 3 of the 11 that didn't. It was off by 78 K (16%; +58 K) in 18 lowest reported temperatures of growth, against 47 K for guessing, and by 267 K (50%; +255 K) in 8 of decomposition, or 126 K (24%; +37 K) with graphite, against 86 K. Temperatures outside 50 to 650 °C count as those ends, and without graphite 9 of the 15 precursors didn't decompose below 650 °C. Most of the processes that grew the metal burn the ligands of Ru, Rh or Ir, and none confirms the model's growth from a chloride, or of a silicide or an aluminide. The model also missed our pass mark on published processes for Co, Cu, Ni, Pt, W and four nitrides, with no silicide or aluminide among them. They were listed beforehand, but the model was then changed after runs on closely related cycles, and a few weren't calculated. In rev-vdW-DF2 it grew the metal in 13 of 15 that did (7 if every adsorbate crowds every other, and 4 in RPBE), though two of those were only a Cu precursor's own decomposition. The count stayed at 13 until more of nitrogen's steps were added, which made it 14, but that came after these results had been seen, so the gain is no test. It grew the metal in just 2 of 12 more that had been set aside as poorer tests. It grew a conducting nitride in 2 of 10 that did, and only from 450 °C. Of 28 that gave an oxide, another nitride or nothing, it wrongly grew the conductor in 11 (4 with that crowding), and nothing in 14. With O₂ or O₃ as the only co-reactant, all 12 processes of Co, Cu, Ni and W really gave oxides, but it gave the metal in 7. It was off by a mean 122 K (23% of the absolute temperature; +89 K with its sign) in 11 lowest reported temperatures of growth, most of all on the nitrides, against 79 K for guessing their median. In 11 temperatures of decomposition, many only bounds and none on Cu or Ni, it was off by 264 K (51%; +264 K), or 135 K (26%; +84 K) with graphite, against 66 K. Those figures count as 650 °C the 2 that didn't grow below that, and the 7 that didn't decompose (1 with graphite)."], "members": [{"member": "CoSi(100)", "note": "With shared crowding, 0 K. For this halide the functionals may err downhill. rev-vdW-DF2's enthalpy of 1/2 [CoCl2]2(g) → Co(s) + Cl2(g) at 25 °C is 0.99 eV, 40% under ωB97M-V's 1.66 (which uses the metal's measured sublimation), and optB88-vdW's is near it. So their growth, above all by the precursor alone, may be false or begin too cold. Any metal from the precursor by itself grows at this compound face's rates, though it would soon cover the face, so such growth may be false. The model doesn't let it, so any growth there may be false. Growth counts as self-limited at 375 to 600 °C in r²SCAN+rVV10, though it's unlimited at a lower temperature. Only thresholds tell the two apart, so it may still rise in step with the dose. In rev-vdW-DF2 at 250 to 400 °C a dose converts or removes nearly all of the main solid in the one layer within reach, so with a deeper reach it might go on.", "RPBE": 0.0}, {"member": "CoSi₂(110)", "note": "For this halide the functionals may err downhill. rev-vdW-DF2's enthalpy of 1/2 [CoCl2]2(g) → Co(s) + Cl2(g) at 25 °C is 0.99 eV, 40% under ωB97M-V's 1.66 (which uses the metal's measured sublimation), and optB88-vdW's is near it. So their growth, above all by the precursor alone, may be false or begin too cold. Any metal from the precursor by itself grows at this compound face's rates, though it would soon cover the face, so such growth may be false. The model doesn't let it, so any growth there may be false. In rev-vdW-DF2 at 275 to 400 °C a dose converts or removes nearly all of the main solid in the one layer within reach, so with a deeper reach it might go on.", "rev-vdW-DF2": 0.0, "r²SCAN+rVV10": 0.0, "optB88-vdW": 0.0, "RPBE": 0.0}, {"member": "CoSi₂(111)", "note": "For this halide the functionals may err downhill. rev-vdW-DF2's enthalpy of 1/2 [CoCl2]2(g) → Co(s) + Cl2(g) at 25 °C is 0.99 eV, 40% under ωB97M-V's 1.66 (which uses the metal's measured sublimation), and optB88-vdW's is near it. So their growth, above all by the precursor alone, may be false or begin too cold. Any metal from the precursor by itself grows at this compound face's rates, though it would soon cover the face, so such growth may be false. The model doesn't let it, so any growth there may be false. Near or below the simulated amounts of Cl*, DFT's layers rebuild the face or react, so their saturation is unsure, and a real face may go on reacting.", "rev-vdW-DF2": 0.0, "r²SCAN+rVV10": 0.0, "optB88-vdW": 0.0, "RPBE": 0.0}]}]}